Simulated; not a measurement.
{"material": "Fm-3m NaCl(110) on F-43m SiGe(110)", "family": "junctions of semiconductors and insulators", "design": {"substrate": "SiGe", "film": "NaCl", "fit": 1}, "method": "One abrupt interface between two stoichiometric slabs in vacuum, at 0 K, with the film strained to the substrate. Indices are on the axes of each space group's standard setting. Each crystal was relaxed beforehand in r²SCAN+rVV10 in VASP. The learned potential PET-MAD ranked its faces and endings, and with D3 chose the arrangement, and but for magnetic metals and some other magnets set the film's thinning and inner displacements and each slab's far face, which DFT holds as they are. r²SCAN+rVV10 in our DFT code (PAW, 480 eV, dipole correction) relaxed up to 6 Å on each side of the interface, and the same atoms of each slab alone, for up to three pairs of endings. The values are those of the pair with the highest work of separation less the cost of its two cuts, which is the potential's less what the bare slabs gain in DFT. Band edges are those of the unstrained bulk crystals in HSE06, plus any spin–orbit shift from r²SCAN in VASP, lined up by the atoms' potentials in each slab's middle, and followed to the interface along any field there.", "check_against_measurements": {"summary": "The valence offsets were compared with published measurements on 103 pairs, whatever face was measured, and the conduction offsets on 40, many of them derived from measured gaps. They were 0.91 and 0.93 eV off (root mean square). Half of the valence offsets were within 0.38 eV, but 19 missed by over 1 eV, and the worst by 3.9 eV. Sorted afterwards, those with a face that is said to be made neutral by a partly filled plane, or with a warning of a field, did no better than predicting no change, and those with a gap of over 6 eV were about 1.2 eV off. The work and the dipole are unchecked. About a fifth of the library was added after this comparison: most of its magnets, ordered alloys and semimetals, every crystal of over 24 atoms, and those with Pr, Nd or a noble gas.", "properties": {"valence offset": {"bar": "missed, with a mean error in a change of 0.92 eV, against a bar of 0.35 and 1.76 for predicting no change", "least_change_taken_as_resolved": "0.95 eV"}, "conduction offset": {"bar": "missed, with a mean error in a change of 0.70 eV, against a bar of 0.35 and 1.42 for predicting no change", "least_change_taken_as_resolved": "0.95 eV"}}}, "known_limit": "Our DFT code often warns that a k-mesh, which is shifted off Γ, lacks the crystal's symmetry. For 107 bulk crystals with that warning, the HSE06 gaps were within 0.1 eV of VASP's. Its effect on the slabs is untested.", "warnings": ["Nothing tests how far the two crystals would react in time, or whether this interface could be grown. Other faces, endings or oxygen contents can give very different values."], "caution": "Some of these results are doubtful; see the notes after them.", "substrate": {"formula": "SiGe", "space_group": "F-43m", "lattice_lengths_A": [5.53, 5.53, 5.53], "face": "(110)", "cells_in_the_ending": 1, "outer_planes_before_relaxing": "SiGe, SiGe at 2.0 Å", "on_the_relaxed_bare_face": "each element's outermost atom lies at a depth of 0.0 Å for Ge and 0.8 Å for Si", "hse06_gap_eV": 1.01, "r2scan_rvv10_gap_without_spin_orbit_coupling_eV": 0.72, "spin_orbit_coupling_included": true, "bare_ionisation_energy_eV": 5.11, "bare_electron_affinity_eV": 4.1}, "film": {"formula": "NaCl", "space_group": "Fm-3m", "lattice_lengths_A": [5.551, 5.551, 5.551], "face": "(110)", "cells_in_the_ending": 1, "outer_planes_before_relaxing": "NaCl, NaCl at 2.0 Å", "on_the_relaxed_bare_face": "each element's outermost atom lies at a depth of 0.0 Å for Cl and 0.2 Å for Na", "note": "The lattice lengths are the unstrained crystal's, and the bare levels the strained film's.", "hse06_gap_eV": 6.69, "r2scan_rvv10_gap_without_spin_orbit_coupling_eV": 6.02, "spin_orbit_coupling_included": false, "bare_ionisation_energy_eV": 7.77, "bare_electron_affinity_eV": 1.08}, "fit": "1 cell of NaCl(110) on 1 of SiGe(110), with [1-10] along [1-10], in 21.6 Å² and 46 atoms; the film is strained by −0.4% and −0.4% in the plane and +0.4% along its normal", "values": {"valence_offset_eV": -4.58, "conduction_offset_eV": 1.09, "work_of_separation_J_per_m2": 0.68, "shortest_distance_across_A": 2.46, "interface_dipole_eV": -1.92, "alignment": "straddling (type I), with the lower conduction edge in SiGe and the higher valence edge in SiGe"}, "standard_errors": {}, "definitions": {"valence_offset_eV": "The film's valence edge less the substrate's.", "conduction_offset_eV": "The film's conduction edge less the substrate's.", "work_of_separation_J_per_m2": "The energy to part the interface into two relaxed slabs, with the film still strained.", "shortest_distance_across_A": "The shortest distance between an atom of the substrate and one of the film.", "interface_dipole_eV": "How far joining raises the film's levels against the substrate's, from where a common vacuum level puts them."}, "search": ["the learned potential PET-MAD, with D3's dispersion, relaxed 32 placings, and has a work of separation of 0.77 J/m² for this one", "SiGe ends, before relaxing and in one cell of its face, in SiGe, SiGe at 2.0 Å", "NaCl ends, before relaxing and in one cell of its face, in NaCl, NaCl at 2.0 Å", "the far face of SiGe, away from the interface, is capped with hydrogen, which the count of atoms includes"], "other_endings": [], "bonding": "shortest distance across 2.46 Å (Cl–Si, the film's atom first); contacts within 1.17 times their covalent radii and 0.7 Å of both atoms' shortest: Cl–Si 4.6 per nm² at 2.46 Å, Na–Ge 9.2 per nm² at 2.97 Å", "structure": {"cell_A": [[3.911, 0.0, 0.0], [0.0, 5.53, 0.0], [0.0, 0.0, 56.0]], "symbols": "Ge Si Ge Si Ge Si Ge Si Ge Si Ge Si Ge Si Ge Si Ge Si Ge Si Ge Si Ge Si H H Na Cl Na Cl Na Cl Na Cl Na Cl Na Cl Na Cl Na Cl Na Cl Na Cl", "substrate_atoms": 26, "positions_from_the_learned_potential_A": [[1.96, 2.75, 7.93], [0.01, 1.4, 7.91], [0.01, 0.0, 9.85], [1.96, 4.15, 9.85], [1.96, 2.77, 11.8], [0.0, 1.38, 11.8], [0.0, 0.0, 13.75], [1.96, 4.15, 13.75], [1.96, 2.77, 15.71], [0.0, 1.38, 15.71], [0.0, 5.53, 17.67], [1.96, 4.15, 17.67], [1.96, 2.77, 19.62], [0.0, 1.38, 19.62], [0.0, 0.0, 21.58], [1.96, 4.15, 21.58], [1.96, 2.77, 23.53], [0.0, 1.38, 23.53], [3.91, 0.0, 25.48], [1.95, 4.14, 25.5], [1.95, 2.73, 27.44], [3.9, 1.35, 27.46], [3.91, 0.19, 29.53], [1.95, 4.35, 29.21], [1.96, 3.64, 6.67], [0.01, 0.52, 6.7], [3.91, 3.49, 49.12], [0.01, 0.72, 49.33], [1.96, 0.72, 47.4], [1.96, 3.49, 47.3], [3.91, 3.49, 45.33], [0.0, 0.72, 45.37], [1.96, 0.72, 43.39], [1.96, 3.49, 43.39], [0.0, 3.49, 41.42], [0.0, 0.72, 41.42], [1.96, 0.72, 39.44], [1.96, 3.49, 39.44], [0.0, 3.49, 37.47], [0.0, 0.72, 37.47], [1.96, 0.72, 35.58], [1.96, 3.49, 35.42], [3.91, 3.49, 33.52], [0.0, 0.72, 33.59], [1.96, 0.74, 31.7], [1.95, 3.4, 31.33]], "relaxed_positions_A": [[1.96, 2.75, 7.93], [0.01, 1.4, 7.91], [0.01, 0.0, 9.85], [1.96, 4.15, 9.85], [1.96, 2.77, 11.8], [0.0, 1.38, 11.8], [0.0, 0.0, 13.75], [1.96, 4.15, 13.75], [1.96, 2.77, 15.71], [0.0, 1.38, 15.71], [0.0, 5.53, 17.67], [1.96, 4.15, 17.67], [1.96, 2.77, 19.62], [0.0, 1.38, 19.62], [0.0, 0.0, 21.58], [1.96, 4.15, 21.58], [1.96, 2.77, 23.53], [0.0, 1.38, 23.53], [3.91, 0.0, 25.48], [1.96, 4.15, 25.49], [1.96, 2.72, 27.45], [3.91, 1.35, 27.45], [3.91, 0.18, 29.53], [1.95, 4.37, 29.17], [1.96, 3.64, 6.67], [0.01, 0.52, 6.7], [3.91, 3.51, 49.16], [0.0, 0.74, 49.36], [1.96, 0.75, 47.44], [1.95, 3.51, 47.34], [3.91, 3.51, 45.36], [0.0, 0.74, 45.41], [1.96, 0.74, 43.42], [1.96, 3.51, 43.42], [-0.0, 3.51, 41.45], [-0.0, 0.74, 41.45], [1.96, 0.74, 39.48], [1.96, 3.51, 39.48], [-0.0, 3.51, 37.51], [-0.0, 0.74, 37.51], [1.96, 0.75, 35.56], [1.96, 3.51, 35.5], [3.91, 3.52, 33.47], [-0.0, 0.75, 33.64], [1.96, 0.77, 31.7], [1.95, 3.44, 31.45]], "largest_force_eV_per_A": 0.043}, "notes_on_the_results": {"warnings": ["Alone, the slab of SiGe has states deep in its gap, as a face that isn't fully reconstructed does. Its bare levels, the dipole and the work may therefore be far from a real surface's, and so may the line-up where the crystals hardly bond."]}, "run_times": ["structure search with the learned potential PET-MAD and D3 (46 atoms): 105 s on 16 vCPUs (AMD EPYC).", "r²SCAN+rVV10 potentials and edges of a bulk crystal in our DFT code, 2 runs (2 atoms): 3 to 4 s each on 16 vCPUs (AMD EPYC).", "HSE06 band edges of a bulk crystal in our DFT code, 2 runs (2 atoms): 4 to 5 s each on 16 vCPUs (AMD EPYC, Intel Xeon).", "r²SCAN+rVV10 relaxation of a slab in our DFT code, 3 runs (20 to 46 atoms): 10 to 98 s each on 16 vCPUs (AMD EPYC).", "r²SCAN+rVV10 single point of a slab in our DFT code, 3 runs (20 to 46 atoms): 7 to 41 s each on 16 vCPUs (AMD EPYC, Intel Xeon)."]}